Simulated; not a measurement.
{"reaction": "HfH2Cl2 + H2 → HfH3Cl + HCl", "what": "Hydrogenolysis in the gas: one H of H2 takes the place of Cl on Hf, and that leaves with the other.", "about": "One reaction of two uncharged molecules in the gas. The first is a precursor for atomic layer or chemical vapour deposition, a fragment of one or the product of its earlier exchanges, and the other a co-reactant, etchant, by-product or radical that it may meet. Such reactions run where doses overlap, and are only analogues of those on a surface. The reaction was listed by rule, so the same pair may react faster in another way, and its molecules may never have been made. Each is taken as a monomer, though some, such as BH3 and many of Al's, dimerise. Formulas show which atoms are joined, and no multiple bonds.", "method": {"program": "PySCF 2.15.1, in Gaussian basis sets with density fitting. Elements beyond Kr have scalar-relativistic core potentials, and lighter ones no relativity.", "search": "The learned potential OrbMol-v2 searched each molecule's shapes, conformers and spins. It sought the path from random guesses with the bonds half made, and by drawing the free molecules together, and followed each saddle down on both sides. Isomers of one complex are taken to interconvert freely.", "structures": "The lowest few forms of each molecule and the lowest path's saddles were relaxed in ωB97X-D3(BJ), in def2-TZVP with def2-SVP on C and H. So were that path's intermediates, and the reactants' complex and the deepest one where the potential binds them by over 34 kJ/mol, in one whole spin. That functional also gave the harmonic vibrations (by finite differences), the dipoles, the Mayer bond orders and the Hirshfeld charges, whose free atoms are spherical, spin-restricted Hartree–Fock ones.", "energies": "Single points on those structures in def2-TZVPD, with no counterpoise correction. ωB97M-V is the main method, and each molecule has the spin that is lowest in it. Open shells are unrestricted, and so is a singlet saddle, pair's complex or molecule with a partly filled d shell, where ωB97X-D3(BJ) finds that lower. Those states were tested for stability only in that functional, from which the others start. The d⁰ molecules of Cr, Ru and Os were tested too, unless a doubt says otherwise, but are taken as open shells only where all four functionals prefer that by 8 kJ/mol or more, since exact exchange favours it. Other singlet molecules are restricted and untested. r²SCAN has no exact exchange, and usually puts barriers too low. Spin–orbit coupling is left out, but for the levels of free O, OH and halogen atoms, which are from separate first-order PBE0 runs in our DFT code.", "CCSD(T)": "On restricted Hartree–Fock orbitals with a frozen core, in def2-TZVPP, plus MP2's change on going to def2-QZVPP. It isn't extrapolated to a complete basis. Transition metals' outer s and p shells, and the d shells of Ga to Br and In to I, are correlated in these valence bases with no counterpoise correction, which overbinds their saddles and complexes (by up to 26 kJ/mol, or 39%, in a few tests in MP2).", "thermal_terms": "Ideal gases at 1 bar, of rigid rotors with unscaled harmonic vibrations, each in one conformer. The entropy of modes under about 100 cm⁻¹ is damped by Grimme's formula. All the methods share these terms.", "rates": "Transition-state theory from the free reactants over each saddle, with Eckart's tunnelling. That is in series with their meeting, as hard spheres 5 Å across, and with the products' parting, by detailed balance with such a meeting (or for a single product, with its falling apart at kT/h). They're forward rates, in the limit of high pressure, with any complex in a steady state. An error of 10 kJ/mol changes one eightfold at 300 °C. The shared entropies' error can be tenfold too, and isn't in the spread."}, "known_errors": ["Against measurements on small molecules, ωB97M-V missed three of our five marks. Its reaction enthalpies are off by 7 kJ/mol on average (8%) in 27 cases with no transition metal, which passed, and by 20 (24%) in 14 with one, which missed. Its 16 rates of abstraction are off threefold on average, which passed. Its 12 other rates are off twentyfold, and their changes between like cases by 106%, which missed. The worst are its only two of transition metals: Ti(NMe2)4 with NH3 is ten million times too slow, for no known reason, and Fe(CO)4 with H2, which changes spin, 20,000 times too fast. Its 20 activation energies are off by 7 kJ/mol (42%), which missed. In that order CCSD(T), which lacks that Ti case, is off by 6%, 16%, elevenfold, eightfold and 21%. Four more cases have no calculated rate. Nearly all the rates are of silanes and germanes, and none is of Mo, W, Ru, Rh or Ir, nor of an exchange between centres, a silylation, an addition to an oxo or a transfer of O.", "In 47 random cases with a rate, most of them small, a separate search from other random starts gave one over ten times higher in 1 (2%), by 300,000 times, and over ten times lower in 2.", "DFT refines only the potential's lowest saddle for a stage, unless that fails. "], "molecules": {"HfH2Cl2": {"spin": "singlet", "reacting_bonds": ["Hf–Cl 2.32 Å, order 1.15"], "charges_e": ["Hf +0.69"], "dipole_D": 0.22, "symmetry_number": 2}, "H2": {"spin": "singlet", "reacting_bonds": ["H–H 0.76 Å, order 1.00"], "dipole_D": 0.0, "symmetry_number": 2}, "HfH3Cl": {"spin": "singlet", "reacting_bonds": ["Hf–H 1.85 Å, order 0.97"], "charges_e": ["Hf +0.72"], "dipole_D": 0.52, "symmetry_number": 3}, "HCl": {"spin": "singlet", "reacting_bonds": ["H–Cl 1.28 Å, order 0.99"], "dipole_D": 1.26, "symmetry_number": 1}}, "reaction_enthalpy_at_298_K_kJ_mol": {"ωB97M-V": 204.3, "PW6B95-D3(BJ)": 210.3, "PBE0-D3(BJ)": 206.1, "r²SCAN-D4": 216.8, "CCSD(T)": 210.3, "range": "12.5 kJ/mol, 6% of their mean size", "signs": "agree"}, "of_which_zero_point_kJ_mol": 2.7, "reaction_entropy_at_298_K_J_mol_K": 19.6, "ωB97M-V_reaction_free_energy_at_1_bar_kJ_mol": {"100 °C": 196.9, "200 °C": 194.9, "300 °C": 193.0, "400 °C": 191.3}, "paths": [{"whole_spin": "singlet", "tries": 64, "path": "The lowest found. A lower one may exist.", "stages": [{"no_barrier": "On the potential the free products can fall together into the reactants' complex with no barrier. ωB97X-D3(BJ) single points at 20 places on that approach, from +0 to -226 kJ/mol over those molecules in their lowest spins, show none over 4 kJ/mol, though one between two of them wouldn't show, and that functional and basis tend to bind more than ωB97M-V does."}], "lowest_complexes_found": [{"what": "the products' complex", "enthalpy_over_the_free_reactants_at_298_K_kJ_mol": {"ωB97M-V": 176.3, "PW6B95-D3(BJ)": 182.7, "PBE0-D3(BJ)": 176.4, "r²SCAN-D4": 185.1, "range": "8.8 kJ/mol, 5% of their mean size", "signs": "agree"}, "entropy_at_298_K_J_mol_K": -98.0, "parting": ["Hf–Cl 2.78 Å, order 0.30", "H–H 3.07 Å, order 0.00"], "forming": ["Hf–H 1.85 Å, order 0.97", "H–Cl 1.29 Å, order 0.95"], "charge_on_the_first_reactants_atoms_e": 0.03}]}], "rates": {"no_saddle": "The methods enter only by the reaction's free energy, so their agreement says nothing of the rate's error.", "°C": [100, 200, 300, 400], "log10_rate_constant_cm3_per_molecule_and_s": {"ωB97M-V": [-37.0, -30.9, -26.9, -24.1], "PW6B95-D3(BJ)": [-37.8, -31.5, -27.4, -24.6], "PBE0-D3(BJ)": [-37.2, -31.1, -27.1, -24.3], "r²SCAN-D4": [-38.7, -32.2, -28.0, -25.1], "CCSD(T)": [-37.8, -31.5, -27.4, -24.6], "range": [1.7, 1.3, 1.1, 1.0]}, "ωB97M-V_log10_chance_per_collision": [-28.2, -22.1, -18.2, -15.4], "ωB97M-V_limited_at_300_°C_by": "the products' parting, so this is only a ceiling, and the need to line up can make the real rate far lower"}, "run_times": ["search over shapes, conformers and spins, with the learned potential OrbMol-v2, 4 runs (2 to 5 atoms): 10 to 21 s each on 4 vCPUs (AMD EPYC, Intel Xeon).", "ωB97X-D3(BJ) relaxations and vibrations, and single points in four functionals, in PySCF, 4 runs (2 to 5 atoms): 8 to 98 s each on 4 vCPUs (AMD EPYC).", "search for a reaction's path, with the learned potential OrbMol-v2 (7 atoms): 102 s on 16 vCPUs (AMD EPYC).", "ωB97X-D3(BJ) single points along a path, in PySCF (7 atoms): 135 s on 4 vCPUs (Intel Xeon).", "ωB97X-D3(BJ) relaxation of a complex, its vibrations, and single points in four functionals, in PySCF (7 atoms): 246 s on 4 vCPUs (AMD EPYC).", "CCSD(T) in a triple-zeta basis, and MP2 in that and a quadruple-zeta one, in PySCF, 4 runs (2 to 5 atoms): 4 to 170 s each on 4 vCPUs (AMD EPYC, Intel Xeon)."]}